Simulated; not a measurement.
{"formula": "In4S3", "space_group": "Pnnm", "property": "band gap", "method": {"name": "HSE06, without phonons or spin–orbit coupling, but for the values that name the coupling", "program": "dft", "known_error": "In our tests on 150 semiconductors to which it gave 1 to 4 eV, HSE06 missed the measured gap by 0.3 eV on average, and was up to about 1 eV too narrow in ionic ones."}, "notes": ["HSE06's band edges were sought on its k-mesh, at points where the ground state's bands lie at or near their edges, and where its own levels pointed to a narrower gap. So a place that symmetry doesn't fix is usually taken from those bands, and is only rough.", "Coordinates of k are in the reciprocal axes of the conventional cell."], "structure": {"cell": {"a": 12.132, "b": 14.986, "c": 3.9}, "sites": [["In", "4g", 0.0274, 0.1889, 0], ["In", "4g", 0.106, 0.4242, 0], ["In", "4g", 0.1412, 0.0288, 0], ["In", "4g", 0.1618, 0.7062, 0], ["S", "4g", 0.3394, 0.095, 0], ["S", "4g", 0.3368, 0.4242, 0], ["S", "4g", 0.3573, 0.766, 0]], "relaxed_in": "r²SCAN+rVV10", "starting_structure": "a guess, made by putting other elements into another crystal's structure, and relaxing or resizing it with learned potentials"}, "values": {"band_gap_eV": 1.03, "gap_type": "indirect, but nearly direct", "valence_top_at": "Γ", "conduction_bottom_at": "near k = (0, 0.11, 0)", "least_direct_gap_eV": 1.05, "least_direct_gap_at": "near k = (0, 0.04, 0)", "band_gap_with_spin_orbit_eV": 1.03}, "ground_state": {"method": "r²SCAN+rVV10", "program": "dft", "energy_above_hull_meV_per_atom": 21, "band_gap_eV": 0.76, "magnetic_order": "none"}, "notes_on_the_results": {"notes": ["At their nearest, the two edges' k-points lie 0.05 Å⁻¹ apart.", "Spin–orbit coupling doesn't change the gap in r²SCAN on this structure, and so is taken not to change HSE06's."]}, "run_times": {"this_property": ["HSE06 single point with band energies (28 atoms, 12 k-points, bands at 8 k-points): 55 s on 32 vCPUs (AMD EPYC).", "r²SCAN single point (28 atoms, 12 k-points): 21 s on 4 vCPUs (AMD EPYC).", "r²SCAN single point (28 atoms, 56 k-points): 14 s on 16 vCPUs (AMD EPYC).", "r²SCAN single point with band energies, 3 runs (28 atoms, 40 k-points): from 14 s (bands at 4 k-points) to 29 s (bands at 64 k-points) on 16 vCPUs (AMD EPYC), summing to 58 s.", "r²SCAN+SOC single point with band energies (28 atoms, 24 k-points, with a search for the band edges over many further k-points): 52 s on 16 vCPUs (AMD EPYC).", "Together these used 64 vCPU-minutes.", "Of these, the runs added for a study of the band edges with spin–orbit coupling (methods run: r²SCAN, r²SCAN+SOC) used 34 vCPU-minutes.", "A calculation may also rest on runs that weren't added for it."]}}